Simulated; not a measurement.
{"film": "amorphous In–Ga–Zn oxide (In:Ga:Zn = 5:1:6)", "defect": "an added H₂ molecule", "series": "H₂ molecules in amorphous In–Ga–Zn oxide (In:Ga:Zn = 5:1:6), from site to site", "method": "Plane-wave PAW DFT in our DFT code, at the one k-point (¼, ¼, ¼) and at the film's own fixed lattice. r²SCAN found the structures, with the middle of a smooth cutoff at 330 eV in the searches and then at 540 eV. HSE06, DD-PBE0 and HISS are single points at those structures, at 510 eV. DD-PBE0 has 1/ε∞ = 0.256 of exact exchange, by the film's calculated ε∞, and HISS is a double range-separated hybrid. An even number of electrons was relaxed without spin, and then tested for a lower magnetic state in r²SCAN, but in the hybrids only at saddles with a narrow gap. \"HSE06, relaxed\" is no single point, but has each structure converged again in HSE06. At each charge DFT relaxed starting structures about the site, and for a full shell that stayed there a learned potential proposed more. The lowest form at the site was taken, which needn't be the lowest in the cell. Where hops were searched, it then settled, step by step, into any lower minimum that it reaches with its electrons kept, either over less than 0.2 eV or, if that minimum is no hop away, by a way no higher than its lowest hop. Values are for the settled form unless they say otherwise. Only intact H₂ was searched, and a split pair may lie lower. Its turning is treated as a harmonic vibration, which is crude in a wide void. A hop moves an O or H by over 1.5 Å to another site, or changes what an H is bonded to. It keeps any trapped electrons at every minimum and saddle on its way, and in r²SCAN has a barrier back of at least 0.15 eV. Its barrier is r²SCAN's highest saddle over the start, with no zero-point energy or correction for images. Where it has several, those within 0.1 eV of that one were tested too, and some lower ones, as where its prefactor is large. Its rate adds the waiting time over any of them that lengthens the wait by a quarter or more in some method. An untested one may still be the slowest. A rate is along that one way, and counts no time in any minimum but the start. A hop's end may fall further. A single hop may be undone, so these aren't the activation energies of diffusion. Climbing-image nudged elastic bands (NEBs) ran towards the likeliest neighbouring minima. A saddle was sought at each hump, and any that converged was relaxed down both sides, until saddles, or NEBs with no hump, joined the two ends, or a few rounds had run. The lowest hops found are given, with each sort of end in turn. Rates are from harmonic transition-state theory with quantum modes and no thermal expansion, times Skodje and Truhlar's tunnelling factor for a parabolic barrier. A prefactor is one saddle's rate divided by exp(−barrier/kT), so it includes the zero-point energy, which the barrier leaves out. Every method's rate has r²SCAN's prefactor, in which any other mode within 15 cm⁻¹ of zero counts as 15. The modes are the whole cell's, at the lower cutoff. Structures and charges are r²SCAN's. In, Ga and Zn count as bonded to O within 2.65, 2.35 and 2.5 Å, and to H within 2.45, 2.2 and 2.25. A bond to O is broken or made if it passes that by 0.15 Å on both sides. Coordinates are in Å from the O, the vacant site, the H or the middle of two H.", "film's_making": "The film is modelled by 7 cubic, periodic and stoichiometric cells of 162 atoms, with no surface and no hydrogen of their own. A learned potential cooled each from a melt, at 10 K/ps from 1,900 to 700 K, at no pressure. 1 more of this film's cells was dropped for beginning to crystallise. r²SCAN relaxed the cells to zero pressure, though a cube keeps a shear stress of about 1 GPa, and aged them: it put a vacancy (neutral, and +2) or a proton at each O, or a hydride beside each metal atom, relaxed, undid that and relaxed again, and kept any form that was over 0.04 eV lower with no O–O or metal–metal bond. A wider search can still find lower ones. A sputtered or ALD film isn't made so, and its structure may differ.", "known_errors": "At 34 sites r²SCAN's search was repeated with twice the effort and another seed. Of their 50 lowest barriers, 37 stayed within 0.05 eV. The rest moved by a median of 24%, and three several-fold, mostly as the defect began in another form. At the full cutoff and with opposite finite differences, 12 hops' r²SCAN prefactors moved by 0.08 of a decade (root mean square; 20%), but the harmonic approximation itself wasn't tested. Converged again in cells eight times as large, in r²SCAN at the lower cutoff, 61 barriers moved by 0.10 eV (root mean square; 12% of their mean), and most where the defect rearranges the film widely. Nine more had saddles whose filled level lay over r²SCAN's conduction edge or within 0.3 eV of it, and at least four of those ionised. Even with their electrons kept at the defect, the nine fell by 25% on average (17% in HSE06 at those structures), and two by over 75%. At the same structures, 31 r²SCAN barriers differed in VASP by 0.05 eV (root mean square; 6%). Against the RPA at the same structures, 36 barriers of defects with H were on average 12% lower in r²SCAN, and 7 to 8% in HSE06 and DD-PBE0, while HISS's scattered by 12%. For 24 of bare vacancies, the root mean square difference was 5% in HSE06 and DD-PBE0, 10% in r²SCAN and 14% in HISS.", "lab_check": "We found no measured barrier or rate that is known to be this defect's, so these values are unchecked. Models of films' anneals and transistors' drift that were built on like calculations have missed their tests against measurements.", "cell": {"atoms": "In30 Ga6 Zn36 O90", "side_Å": 12.78, "film's_density_g/cm³": 6.14}, "site": "cell 5, site 151, an O that was chosen beside its cell's widest void", "charges": [{"charge": "0", "start": {"hydrogen_is": "H₂", "hydrogen": [{"nearest_O_Å": 2.232, "its_metals": "Zn at 2.25 Å (3 O)", "other_H_Å": 0.76, "Bader_charge_e": 0.02}, {"nearest_O_Å": 2.308, "its_metals": "Zn at 2.24 Å (3 O)", "other_H_Å": 0.76, "Bader_charge_e": -0.02}]}, "search": "66 relaxations at neighbouring places, 41 NEBs and 51 saddles", "hops": [{"hop": "from H₂ to one H on metal and a hydroxyl", "saddles_on_the_way": 1, "H_moves_Å": [1.06, 0.5], "film's_change": {"furthest_move": "Zn by 0.41 Å"}, "saddle": {"its_unstable_mode_moves_most": "H", "hydrogen": [{"nearest_O_Å": 1.345, "next_O_Å": 2.93, "between_those_O_Å": 3.4, "nearest_O's_metals": "Ga at 1.88 Å (4 O), Zn at 2.01 Å (4 O), Zn at 2.02 Å (4 O)", "other_H_Å": 0.934, "Bader_charge_e": 0.37}, {"nearest_O_Å": 2.278, "its_metals": "Zn at 1.77 Å (3 O)", "other_H_Å": 0.934, "Bader_charge_e": -0.36}], "atoms_within_3.5_Å_of_the_moving_H_xyz": "H 0.00 0.00 0.00; H -0.85 0.39 -0.03; O 1.18 -0.65 0.08; Zn -2.19 -0.40 -0.88; Zn 0.62 -1.92 -1.37; Ga 0.95 -1.52 1.74; Zn 2.79 0.57 0.22; O -1.36 -1.83 -1.84; O -0.91 -1.95 2.03; O -1.12 1.70 2.45; O 0.94 -0.30 3.09; Zn -2.14 2.44 -0.86; O -2.48 0.97 -2.25", "imaginary_wavenumber_cm⁻¹": 604}, "end": {"hydrogen_is": "one H on metal and a hydroxyl", "hydrogen": [{"nearest_O_Å": 0.998, "next_O_Å": 3.07, "between_those_O_Å": 3.16, "nearest_O's_metals": "Ga at 1.94 Å (4 O), Zn at 2.10 Å (4 O), Zn at 2.10 Å (4 O)", "other_H_Å": 1.57, "Bader_charge_e": 0.58}, {"nearest_O_Å": 2.55, "its_metals": "Zn at 1.64 Å (3 O), Zn at 2.09 Å (4 O)", "other_H_Å": 1.57, "Bader_charge_e": -0.44}]}, "end_over_the_start_eV": {"r²SCAN": -0.03, "HSE06": -0.09, "DD-PBE0": -0.09, "HISS": -0.04, "HSE06, relaxed": -0.1}, "barrier_eV": {"r²SCAN": 0.23, "HSE06": 0.25, "DD-PBE0": 0.26, "HISS": 0.37, "HSE06, relaxed": 0.25}, "barrier's_range_across_methods": {"eV": 0.14, "percent_of_their_mean": 52}, "zero-point_change_eV": -0.04, "rates": {"100 °C": {"prefactor_THz": 7.3, "log10_of_the_rate_per_second": {"r²SCAN": 9.8, "HSE06": 9.5, "DD-PBE0": 9.4, "HISS": 7.9, "HSE06, relaxed": 9.5}, "range_in_decades": 1.9, "H's_rate_over_D's": 2.3}, "250 °C": {"prefactor_THz": 3.9, "log10_of_the_rate_per_second": {"r²SCAN": 10.4, "HSE06": 10.2, "DD-PBE0": 10.1, "HISS": 9.1, "HSE06, relaxed": 10.2}, "range_in_decades": 1.3, "H's_rate_over_D's": 2.0}, "400 °C": {"prefactor_THz": 2.7, "log10_of_the_rate_per_second": {"r²SCAN": 10.7, "HSE06": 10.6, "DD-PBE0": 10.5, "HISS": 9.7, "HSE06, relaxed": 10.6}, "range_in_decades": 1.0, "H's_rate_over_D's": 1.9}}}, {"hop": "from H₂ to one H on metal and a hydroxyl", "saddles_on_the_way": 2, "H_moves_Å": [0.66, 1.23], "film's_change": {"furthest_move": "O by 0.59 Å", "move_over_0.5_Å": "1 O", "bonds_broken": "1 Ga–O", "bonds_made": "1 Zn–O"}, "saddle": {"its_unstable_mode_moves_most": "H", "hydrogen": [{"nearest_O_Å": 2.297, "its_metals": "Zn at 1.79 Å (3 O)", "other_H_Å": 0.903, "Bader_charge_e": -0.35}, {"nearest_O_Å": 1.398, "next_O_Å": 2.48, "between_those_O_Å": 2.8, "nearest_O's_metals": "In at 2.13 Å (5 O), In at 2.15 Å (5 O), In at 2.16 Å (5 O)", "other_H_Å": 0.903, "Bader_charge_e": 0.34}], "atoms_within_3.5_Å_of_the_moving_H_xyz": "H 0.00 0.00 0.00; H 0.04 -0.48 -0.76; O 0.05 0.65 1.24; O -2.19 1.11 -0.39; Zn -1.09 -1.37 -1.83; In -0.08 -1.19 2.31; Zn -1.06 1.53 -1.94; In 2.04 1.35 1.62; In -1.42 2.23 1.28; O 0.23 -2.92 1.00; Zn -3.06 -0.48 0.59; O 2.09 -1.27 2.04; O 2.52 -1.72 -0.96; O -2.11 -1.60 1.92; Ga 2.08 -2.46 0.64; O -2.55 -2.13 -0.82; O 0.52 2.46 -2.38; O -1.34 -0.01 -3.22", "imaginary_wavenumber_cm⁻¹": 528}, "end": {"hydrogen_is": "one H on metal and a hydroxyl", "hydrogen": [{"nearest_O_Å": 2.497, "its_metals": "Zn at 1.62 Å (3 O), Zn at 2.20 Å (4 O)", "other_H_Å": 1.507, "Bader_charge_e": -0.44}, {"nearest_O_Å": 0.997, "next_O_Å": 2.42, "between_those_O_Å": 2.81, "nearest_O's_metals": "In at 2.19 Å (5 O), In at 2.23 Å (5 O), In at 2.24 Å (5 O)", "other_H_Å": 1.507, "Bader_charge_e": 0.57}]}, "end_over_the_start_eV": {"r²SCAN": -0.12, "HSE06": -0.16, "DD-PBE0": -0.16, "HISS": -0.1, "HSE06, relaxed": -0.17}, "barrier_eV": {"r²SCAN": 0.24, "HSE06": 0.28, "DD-PBE0": 0.29, "HISS": 0.39, "HSE06, relaxed": 0.28}, "barrier's_range_across_methods": {"eV": 0.15, "percent_of_their_mean": 51}, "zero-point_change_eV": -0.05, "rates": {"100 °C": {"prefactor_THz": 12.0, "log10_of_the_rate_per_second": {"r²SCAN": 9.8, "HSE06": 9.3, "DD-PBE0": 9.2, "HISS": 7.8, "HSE06, relaxed": 9.3}, "range_in_decades": 2.0, "H's_rate_over_D's": 2.1}, "250 °C": {"prefactor_THz": 6.5, "log10_of_the_rate_per_second": {"r²SCAN": 10.5, "HSE06": 10.1, "DD-PBE0": 10.1, "HISS": 9.0, "HSE06, relaxed": 10.1}, "range_in_decades": 1.5, "H's_rate_over_D's": 1.9}, "400 °C": {"prefactor_THz": 4.5, "log10_of_the_rate_per_second": {"r²SCAN": 10.8, "HSE06": 10.6, "DD-PBE0": 10.5, "HISS": 9.7, "HSE06, relaxed": 10.6}, "range_in_decades": 1.1, "H's_rate_over_D's": 1.8}}}, {"hop": "H₂ moves to another place", "saddles_on_the_way": 2, "H_moves_Å": [4.16, 5.16], "film's_change": {"furthest_move": "O by 0.62 Å", "move_over_0.5_Å": "1 O", "bonds_broken": "1 Ga–O", "bonds_made": "1 Zn–O"}, "saddle": {"its_unstable_mode_moves_most": "H", "hydrogen": [{"nearest_O_Å": 2.037, "its_metals": "Zn at 2.13 Å (4 O)", "other_H_Å": 0.755, "Bader_charge_e": -0.09}, {"nearest_O_Å": 1.873, "its_metals": "In at 2.39 Å (5 O)", "other_H_Å": 0.755, "Bader_charge_e": 0.06}], "atoms_within_3.5_Å_of_the_moving_H_xyz": "H 0.00 0.00 0.00; H -0.49 0.47 -0.34; O -0.49 -0.90 1.76; Zn 0.95 0.43 1.85; Zn -1.23 -1.96 0.31; O -0.85 1.34 -1.95; In 1.21 1.74 -1.44; O 2.13 1.43 0.44; O -0.44 -2.15 -1.49; Zn -0.40 -0.52 -2.71; O 1.69 -0.08 -2.41; O 2.63 -0.57 2.22", "imaginary_wavenumber_cm⁻¹": 232}, "end": {"hydrogen_is": "H₂", "hydrogen": [{"nearest_O_Å": 2.336, "other_H_Å": 0.748, "Bader_charge_e": -0.04}, {"nearest_O_Å": 2.158, "other_H_Å": 0.748, "Bader_charge_e": 0.01}]}, "end_over_the_start_eV": {"r²SCAN": 0.41, "HSE06": 0.41, "DD-PBE0": 0.4, "HISS": 0.39, "HSE06, relaxed": 0.41}, "barrier_eV": {"r²SCAN": 0.82, "HSE06": 0.79, "DD-PBE0": 0.79, "HISS": 0.76, "HSE06, relaxed": 0.79}, "barrier's_range_across_methods": {"eV": 0.06, "percent_of_their_mean": 8}, "zero-point_change_eV": 0.03, "rates": {"100 °C": {"prefactor_THz": 1.4, "log10_of_the_rate_per_second": {"r²SCAN": 1.0, "HSE06": 1.4, "DD-PBE0": 1.5, "HISS": 1.9, "HSE06, relaxed": 1.5}, "range_in_decades": 0.8, "H's_rate_over_D's": 1.2}, "250 °C": {"prefactor_THz": 1.8, "log10_of_the_rate_per_second": {"r²SCAN": 4.3, "HSE06": 4.6, "DD-PBE0": 4.7, "HISS": 4.9, "HSE06, relaxed": 4.6}, "range_in_decades": 0.6, "H's_rate_over_D's": 1.2}, "400 °C": {"prefactor_THz": 2.0, "log10_of_the_rate_per_second": {"r²SCAN": 6.1, "HSE06": 6.4, "DD-PBE0": 6.4, "HISS": 6.6, "HSE06, relaxed": 6.4}, "range_in_decades": 0.5, "H's_rate_over_D's": 1.3}}}]}], "note_on_the_runs": "A run of rough relaxations has up to four, with the time of all and the steps of the longest.", "run_times": ["rough r²SCAN relaxations of a search, in our DFT code, 18 runs (164 atoms): 55 to 392 s each on 8 vCPUs (AMD EPYC, Intel Xeon).", "rough r²SCAN bands, with their saddles and descents, in our DFT code, 41 runs (164 atoms): 111 to 2,324 s each on 8 vCPUs (AMD EPYC, Intel Xeon).", "r²SCAN saddle search and single point, in our DFT code, 3 runs (164 atoms): 163 to 202 s each on 8 vCPUs (AMD EPYC).", "single points in HSE06, DD-PBE0, HISS, with the search for lower states, in our DFT code, 6 runs (164 atoms): 589 to 1,729 s each on 16 vCPUs (AMD EPYC, Intel Xeon).", "HSE06 saddle search and single point, in our DFT code, 3 runs (164 atoms): 650 to 2,313 s each on 16 vCPUs (AMD EPYC, Intel Xeon).", "r²SCAN relaxation and single point, in our DFT code, 3 runs (164 atoms): 157 to 170 s each on 8 vCPUs (AMD EPYC).", "HSE06 relaxation and single point, in our DFT code, 3 runs (164 atoms): 378 to 453 s each on 16 vCPUs (AMD EPYC).", "the whole cell's rough r²SCAN force constants, by finite differences, in our DFT code, 4 runs (164 atoms): 15,336 to 24,445 s each on 4 vCPUs (AMD EPYC, Intel Xeon)."]}